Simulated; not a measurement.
{"formula": "FrLaS2", "space_group": "R-3m", "property": "Bader charges", "method": {"name": "r²SCAN+rVV10, with Bader's analysis of the density", "program": "our DFT code", "known_error": "In our tests on over 100 crystals, our DFT code's and VASP's mean charges of an element differed by 0.01 e in the median, and by about 0.3 e at most, in perchlorates, where our DFT code's match a calculation with all the electrons."}, "notes": ["A Bader charge is not an oxidation state: in a salt it's usually smaller, and in an alloy it also counts how the atoms share the space.", "Our own script averages the atoms' charges, and gives any maximum of the density on a bond between two like atoms of a non-metal or metalloid to those atoms.", "The values leave out spin–orbit coupling.", "The remaining notes are on the crystal's structure and ground state.", "Nearly all the compounds of Fr from which the hull is built are copies of like elements' compounds, so a missing competing phase is likelier than usual.", "The gap in r²SCAN+rVV10 is typically 20 to 30% too narrow, by our tests."], "values": {"mean_charges_e": {"Fr": 0.79, "La": 1.93, "S": -1.36}, "mean_basin_volumes_Å3": {"Fr": 41.4, "La": 21.7, "S": 34.7}}, "structure": {"cell": {"a": 4.32, "c": 24.57}, "sites": [["Fr", "3a", 0, 0, 0], ["La", "3b", 0, 0, 0.5], ["S", "6c", 0, 0, 0.2282]], "relaxed_in": "r²SCAN+rVV10", "starting_structure": "a guess, made by putting other elements into another crystal's structure, with its cell estimated from like compounds, by learned potentials and a fit to DFT's volumes"}, "ground_state": {"method": "r²SCAN+rVV10", "program": "our DFT code", "energy_above_hull_meV_per_atom": 0, "magnetic_order": "none"}, "run_times": {"this_property": ["Our DFT code, r²SCAN+rVV10 single point with Bader charges (4 atoms, 338 k-points): 20 s on 4 vCPUs (Intel Xeon)."]}}